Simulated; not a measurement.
{"series": "Core-level shifts of the host's atoms around an interstitial guest next to an interstitial O in α-quartz SiO₂", "what_changes": "the guest and the charge, and with them at times the shape or the kind of site", "about": "These values are gathered from the members' own records, and the series may have further members that aren't given here. A pair of members is compared in the methods that have both. The methods disagree on it if two put it in opposite orders, each by more than any stated margin, and it's otherwise too close to tell if one is within that margin. Signs are counted likewise. A percentage is null where the mean size is within the margin. Agreement between methods doesn't show that they're right.", "quantities": [{"quantity": "the Si 2p shift of the defect's own Si, or else of the one whose bonds it changes most, or if our count of bonds finds none, of the one within 5.5 Å that has the largest initial-state shift, against its own site in the perfect crystal (or, if it's on none, the mean of the sites), in eV", "methods_and_checks": ["Each is a ΔSCF shift in VASP, with a whole core hole, on r²SCAN's structure in a cell of 144 sites, and is positive for a higher binding energy. A small v is a vacancy. This method missed its lab check: r²SCAN's shifts of hosts' atoms were a mean 56% off those measured for the same bonds at surfaces, at interfaces and in films, mostly too large at charged defects and too small at neutral ones, and its shifts of guests were 89% off. That of Si–H in silicon had the wrong sign, and no metal's line was checked. In our tests on a few gas molecules, the frozen core of this PAW file for Si made Si 2p shifts about 10% larger than all-electron ΔSCF's in PySCF with bonds to F or Cl, and about 20% with bonds to O."], "members": [{"member": "H_i–O_i(+1)", "note": "The Si is on or near a site of its own, 2.5 Å from the nearest part of the defect, and has 4 O at 1.58 to 1.76 Å. It was chosen for its initial-state shift.", "r²SCAN": 1.66, "HSE06": 1.71, "PBEsol": 1.6}, {"member": "H_i–O_i(-1)", "note": "The Si is on or near a site of its own, 1.4 Å from the nearest part of the defect, and has 5 O at 1.67 to 1.75 Å.", "r²SCAN": -1.77, "HSE06": -1.8, "PBEsol": -1.76}], "agreement": {"margin": 0.1, "all methods": {"on_each_member's_sign": {"agree": 2, "disagree": 0}, "on_each_pair's_order": {"agree": 1, "disagree": 0}}, "HSE06 against r²SCAN": {"on_each_member's_sign": {"agree": 2, "disagree": 0}, "on_each_pair's_order": {"agree": 1, "disagree": 0}, "mean_difference": 0.01, "mean_absolute_difference_as_percent_of_the_mean_size": 2.3, "mean_absolute_difference_in_changes_between_members_as_percent_of_their_mean_size": 2.3}, "PBEsol against r²SCAN": {"on_each_member's_sign": {"agree": 2, "disagree": 0}, "on_each_pair's_order": {"agree": 1, "disagree": 0}, "mean_difference": -0.025, "mean_absolute_difference_as_percent_of_the_mean_size": 2.0, "mean_absolute_difference_in_changes_between_members_as_percent_of_their_mean_size": 2.0}}}]}